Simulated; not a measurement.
{"series": "Ordered monolayers: R = phenyl; bare rutile TiO₂(110); 3.49 molecules per nm²", "what_changes": "the head", "about": "These values are gathered from the members' own records, and the series may have further members that aren't given here. A pair of members is compared in the methods that have both. The methods disagree on it if two put it in opposite orders, each by more than any stated margin, and it's otherwise too close to tell if one is within that margin. Signs are counted likewise. A percentage is null where the mean size is within the margin. Agreement between methods doesn't show that they're right.", "quantities": [{"quantity": "the energy of the equation, per molecule, in eV", "methods_and_checks": ["Plane-wave PAW DFT in VASP 6.6.1, at 0 K with no vibrations. rev-vdW-DF2 relaxed the structures, and r²SCAN+rVV10, optB88-vdW and BEEF-vdW are single points on those. These calculations missed our marks against measured monolayers, as their changes of work function are off by 69 to 87%, mostly too negative, and their energies are unchecked. A second, harder search of 55 random layers found a packing over 0.1 eV lower for 3 of them, by up to 0.3 eV (16%). It moved their changes of work function, which depend strongly on the packing, by about 0.14 eV (12%) on average, and by up to 1.6 eV."], "members": [{"member": "R–COOH → RCOO* + H*", "rev-vdW-DF2": -1.83, "r²SCAN+rVV10": -2.05, "optB88-vdW": -2.07, "BEEF-vdW": -1.35}, {"member": "R–NH₂ → RNH₂*", "rev-vdW-DF2": -1.41, "r²SCAN+rVV10": -1.55, "optB88-vdW": -1.63, "BEEF-vdW": -0.99}, {"member": "R–OH → RO* + H*", "rev-vdW-DF2": -1.42, "r²SCAN+rVV10": -1.57, "optB88-vdW": -1.63}, {"member": "R–SH → RS* + H*", "note": "Protons moved as it relaxed. In each cell the molecules have given 1 to the face, where by the equation they give 2. The values are of the relaxed structure.", "rev-vdW-DF2": -1.05, "r²SCAN+rVV10": -1.16, "optB88-vdW": -1.25, "BEEF-vdW": -0.6}, {"member": "R–SO₃H → RSO₃* + H*", "rev-vdW-DF2": -2.15, "r²SCAN+rVV10": -2.44, "optB88-vdW": -2.44, "BEEF-vdW": -1.61}]}, {"quantity": "the change of work function, in eV", "methods_and_checks": ["Plane-wave PAW DFT in VASP 6.6.1, at 0 K with no vibrations. rev-vdW-DF2 relaxed the structures, and r²SCAN+rVV10, optB88-vdW and BEEF-vdW are single points on those. These calculations missed our marks against measured monolayers, as their changes of work function are off by 69 to 87%, mostly too negative, and their energies are unchecked. A second, harder search of 55 random layers found a packing over 0.1 eV lower for 3 of them, by up to 0.3 eV (16%). It moved their changes of work function, which depend strongly on the packing, by about 0.14 eV (12%) on average, and by up to 1.6 eV."], "members": [{"member": "R–COOH → RCOO* + H*", "rev-vdW-DF2": -1.69, "r²SCAN+rVV10": -1.7, "optB88-vdW": -1.7, "BEEF-vdW": -1.6}, {"member": "R–NH₂ → RNH₂*", "rev-vdW-DF2": -1.84, "r²SCAN+rVV10": -1.87, "optB88-vdW": -1.85, "BEEF-vdW": -1.81}, {"member": "R–OH → RO* + H*", "rev-vdW-DF2": -1.08, "r²SCAN+rVV10": -1.0, "optB88-vdW": -1.08, "BEEF-vdW": -0.98}, {"member": "R–SH → RS* + H*", "note": "Protons moved as it relaxed. In each cell the molecules have given 1 to the face, where by the equation they give 2. The values are of the relaxed structure.", "rev-vdW-DF2": -1.06, "r²SCAN+rVV10": -1.03, "optB88-vdW": -1.06, "BEEF-vdW": -0.98}, {"member": "R–SO₃H → RSO₃* + H*", "rev-vdW-DF2": -1.33, "r²SCAN+rVV10": -1.3, "optB88-vdW": -1.33, "BEEF-vdW": -1.21}], "agreement": {"margin": 0.3, "all methods": {"on_each_member's_sign": {"agree": 5, "disagree": 0}, "on_each_pair's_order": {"agree": 6, "disagree": 0, "too_close_to_tell": 4}}, "r²SCAN+rVV10 against rev-vdW-DF2": {"on_each_member's_sign": {"agree": 5, "disagree": 0}, "on_each_pair's_order": {"agree": 6, "disagree": 0, "too_close_to_tell": 4}, "mean_difference": 0.02, "mean_absolute_difference_as_percent_of_the_mean_size": 2.6, "mean_absolute_difference_in_changes_between_members_as_percent_of_their_mean_size": 12.0}, "optB88-vdW against rev-vdW-DF2": {"on_each_member's_sign": {"agree": 5, "disagree": 0}, "on_each_pair's_order": {"agree": 6, "disagree": 0, "too_close_to_tell": 4}, "mean_difference": -0.004, "mean_absolute_difference_as_percent_of_the_mean_size": 0.3, "mean_absolute_difference_in_changes_between_members_as_percent_of_their_mean_size": 1.4}, "BEEF-vdW against rev-vdW-DF2": {"on_each_member's_sign": {"agree": 5, "disagree": 0}, "on_each_pair's_order": {"agree": 6, "disagree": 0, "too_close_to_tell": 4}, "mean_difference": 0.084, "mean_absolute_difference_as_percent_of_the_mean_size": 6.0, "mean_absolute_difference_in_changes_between_members_as_percent_of_their_mean_size": 9.2}}}]}